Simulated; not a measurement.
{"title": "Diffusion of Sn through Ta₂C, as an interstitial", "series": ["Guests in Ta₂C, between the sites", "Sn in conducting carbides, between the sites"], "method": "Plane-wave PAW DFT in our DFT code, in a neutral periodic cell of the ideal crystal, of fixed size, at 0 K, with no zero-point energy or spin–orbit coupling. The learned potential PET-OMat-S 1.0 proposed starting structures, and gives none of the values. r²SCAN relaxed them with quicker settings: a 2×2×2 k-mesh, a smearing of 0.2 eV, coarser grids, larger cores for a host's late metals, and plane waves that fade out around 390 eV. r²SCAN's energies are single points at those structures, on a 6×6×6 mesh (interpolated from a coarser one) with that cutoff at 390 eV and a search for lower electronic and magnetic states, and are extrapolated from a smearing of 0.1 eV to none. PBEsol, RPBE and optB86b-vdW gave single points on the coarse mesh, with spin only where r²SCAN has moments and with those structures stretched to each one's own lattice, and take r²SCAN's correction for the mesh. Tantalum has 13 valence electrons.", "search": "The potential found 23 forms and tried 106 paths between them. r²SCAN then made 21 relaxations, screened the saddles that could matter by single points, and made 9 climbing-image elastic bands, from bent starts. No saddle's vibrations were calculated. The search lets the guest push out a host atom that stays near, but adds no other defect to the ideal crystal. This is diffusion through the perfect lattice, while in a real film grain boundaries are often much faster.", "definitions": "The migration barrier is the highest saddle of the lowest path found on which the guest can travel without end, over the defect's lowest form. The highest saddle over the guest's own element is the solution energy plus the barrier. The guest comes from white (β) Sn. The host's formation energy takes its carbon from diamond. A relaxation volume is by how much the defect would swell the crystal at a fixed shape (which the bulk modulus also assumes), and directions are on the conventional cell's three axes.", "known_errors": "Interstitials' barriers in compounds haven't been checked against measurements. In tests, a final mesh 1.6 times as dense moved 9 barriers by 0.01 eV on average (0.4% of their size, and 0.03 eV at most), and 21 vacancies' formation energies by 0.03 eV on average (1.4% of their size, and 0.13 eV at most). Cells of twice the size moved 14 barriers by 0.09 eV on average (3.0% of their size, and 0.39 eV at most), and 12 vacancies' formation energies by 0.07 eV on average (2.3% of their size, and 0.29 eV at most). VASP in our DFT code's place moved 7 barriers by 0.01 eV on average (0.3% of their size, and 0.02 eV at most), and 4 vacancies' formation energies by 0.01 eV on average (0.3% of their size, and 0.02 eV at most). The search can miss a lower path or form. Of 53 routes that a test searched again, twice as hard and with other potentials, 4 ended with a saddle or a resting form over 0.1 eV lower, and 2 with one that much higher, by up to 23% of the barrier. ", "host": {"name": "Ta₂C", "structure": "anti-CdI₂ type", "space_group": "P-3m1 (164)", "r²SCAN lattice constants, Å": [3.11, 3.11, 4.942], "r²SCAN bulk modulus, GPa": 270, "supercell": "108 sites, at least 11.85 Å from their images", "formation energy, eV per atom": {"r²SCAN": -0.73, "PBEsol": -0.67, "RPBE": -0.66, "optB86b-vdW": -0.66}, "r²SCAN mean Bader charges, e": {"Ta": 1.0, "C": -2.01}, "r²SCAN chemical potentials, in eV from the pure elements'": {"Ta-rich": {"Ta": 0.0, "C": -2.19}, "C-rich": {"Ta": -1.1, "C": 0.0}}}, "values": {"migration barrier, eV": {"r²SCAN": 3.07, "PBEsol": 3.15, "RPBE": 2.9, "optB86b-vdW": 3.04}, "solution energy, eV": {"r²SCAN": 9.09, "PBEsol": 8.25, "RPBE": 8.67, "optB86b-vdW": 8.36}, "highest saddle over the guest's own element, eV": {"r²SCAN": 12.16, "PBEsol": 11.41, "RPBE": 11.57, "optB86b-vdW": 11.39}, "directions": "That barrier is for travel within the (0 0 1) plane or any equivalent.", "migration barrier in all three dimensions (an upper bound), eV": {"r²SCAN": 3.9, "PBEsol": 4.18, "RPBE": 3.67, "optB86b-vdW": 3.99}, "agreement": "r²SCAN, PBEsol, RPBE and optB86b-vdW put the migration barrier from 2.90 to 3.15 eV, a spread of 8% of r²SCAN's value."}, "rates": {"about": "Each is log₁₀ of a rate in s⁻¹, as ν exp(−E/kT) with that functional's energy. ν is 15 THz, the frequency in a sine-shaped well of the limiting hop's r²SCAN height, length and mass. That leaves out the entropy and the number of equivalent hops, which can add two or more decades, and an error of 0.1 eV is 0.75 decades at 400 °C.", "one interstitial's passages over the highest saddle": {"100 °C": {"r²SCAN": -28.3, "PBEsol": -29.4, "RPBE": -26.0, "optB86b-vdW": -27.8}, "400 °C": {"r²SCAN": -9.8, "PBEsol": -10.4, "RPBE": -8.5, "optB86b-vdW": -9.6}, "800 °C": {"r²SCAN": -1.2, "PBEsol": -1.6, "RPBE": -0.4, "optB86b-vdW": -1.1}}}, "the lowest form, in r²SCAN": {"form": "The guest lies off the sites, 1.29 Å from the nearest. Empty or shared site: C (1.3 Å from the guest). An atom of C (3.6 Å from the guest) lies off the sites, 2.15 Å from an atom of Ta.", "guest's nearest atoms' distances, Å": {"Ta": [2.45, 2.45, 2.46, 3.0, 3.01, 3.01, 3.04, 3.06, 3.07]}, "guest's Bader charge, e": -0.86, "guest's Bader volume, Å³": 20.3, "guest's moment, μB": 0.0, "relaxation volume, Å³": 24.3, "atoms around the guest (x y z from it, Å)": "Ta 2.11 1.25 -0.10; Ta -0.04 -2.45 -0.10; Ta -2.14 1.21 -0.10; Ta 1.53 -0.89 -2.42; Ta -0.02 1.79 -2.42; Ta -1.57 -0.89 -2.41; Ta 1.55 -0.90 2.46; Ta -0.02 1.82 2.46; Ta -1.60 -0.90 2.46; C 3.17 0.01 1.29; C 1.57 -2.77 1.28; C 1.58 2.77 1.29; C -1.62 2.77 1.28; C -1.63 -2.77 1.29; C -3.22 0.00 1.29"}, "the highest saddle, in r²SCAN": {"on a hop in which": "an atom of C moves 2.36 Å", "guest's nearest atoms' distances, Å": {"Ta": [2.42, 2.43, 2.57, 2.71, 2.88, 3.04, 3.04, 3.15], "C": [3.13]}, "guest's Bader charge, e": -0.93, "guest's Bader volume, Å³": 20.7, "guest's moment, μB": 0.0, "relaxation volume, Å³": 28.7, "atoms around the guest (x y z from it, Å)": "Ta 2.34 0.41 0.45; Ta -2.33 0.63 0.18; Ta -0.19 -2.55 0.25; Ta -0.20 1.48 -2.26; Ta 1.39 -1.29 -2.18; Ta -1.72 -1.26 -2.16; Ta -0.15 1.41 2.70; C 1.47 2.30 1.52; Ta -0.14 3.13 0.29; C -1.76 2.31 1.52; C -0.18 -0.37 -3.43; Ta 1.26 -1.60 2.83; Ta -1.76 -1.30 2.72"}, "path": {"about": "Energies here are r²SCAN's with the quicker settings, over form A, which is the lowest with the final ones. These hops can be repeated without end, and each round advances the guest by 3.11 Å along [1 1 0] on average.", "forms": {"A": {"energy, eV": 0.0, "form": "The guest lies off the sites, 1.29 Å from the nearest. Empty or shared site: C (1.3 Å from the guest). An atom of C (3.6 Å from the guest) lies off the sites, 2.15 Å from an atom of Ta."}, "B": {"energy, eV": 0.08, "form": "The guest is on a site of C, 0.3 Å from its centre. An atom of C (2.7 Å from the guest) lies off the sites, 2.21 Å from an atom of Ta."}, "C": {"energy, eV": 0.03, "form": "The guest lies off the sites, 1.5 Å from the nearest. Empty or shared sites: C (1.5 Å from the guest), Ta (1.5 Å from the guest), C (3.3 Å from the guest). An atom of Ta (2.4 Å from the guest) lies off the sites, 2.39 Å from an atom of C. An atom of C (3.8 Å from the guest) lies off the sites, 2.13 Å from an atom of Ta. An atom of C (4.8 Å from the guest) lies off the sites, 2.13 Å from an atom of Ta."}, "D": {"energy, eV": 1.08, "form": "The guest lies off the sites, 0.8 Å from the nearest. Empty or shared sites: C (0.8 Å from the guest), Ta (1.6 Å from the guest), C (2.6 Å from the guest). An atom of Ta (2.4 Å from the guest) lies off the sites, 2.12 Å from an atom of C. An atom of C (3.0 Å from the guest) lies off the sites, 2.16 Å from an atom of Ta. An atom of C (3.9 Å from the guest) lies off the sites, 2.12 Å from an atom of Ta."}}, "hops": [{"from": "B", "to": "A", "in which": "the guest moves 0.99 Å", "top, eV": 0.12}, {"from": "A", "to": "C", "in which": "an atom of C moves 2.36 Å", "top, eV": 3.07}, {"from": "C", "to": "D", "in which": "the guest moves 1.13 Å and an atom of Ta moves 1.1 Å", "top, eV": 1.29}, {"from": "D", "to": "D", "in which": "the guest moves 2.0 Å", "top, eV": 1.8}, {"from": "D", "to": "C", "in which": "the guest moves 1.13 Å and an atom of Ta moves 1.1 Å", "top, eV": 1.29}, {"from": "C", "to": "A", "in which": "an atom of C moves 2.36 Å", "top, eV": 3.07}, {"from": "A", "to": "B", "in which": "the guest moves 0.99 Å", "top, eV": 0.12}]}, "run_times": ["r²SCAN relaxation of the perfect supercell, in our DFT code (108 atoms): 64 s on 16 vCPUs (AMD EPYC).", "r²SCAN single points at the full cutoff, on the fine mesh with a search for lower electronic states, and on the coarse mesh, in our DFT code (108 atoms): 641 s on 16 vCPUs (AMD EPYC).", "single points in PBEsol, RPBE, optB86b-vdW, in our DFT code (108 atoms): 114 s on 8 vCPUs (AMD EPYC).", "relaxations of a reference crystal or molecule in each functional, in our DFT code, 8 runs (1 to 8 atoms): 4 to 49 s each on 8 vCPUs (AMD EPYC).", "a search for forms and paths with the learned potential PET-OMat-S 1.0, which only proposes structures, 2 runs (109 atoms): 1,090 to 1,764 s each on 8 vCPUs (AMD EPYC, Intel Xeon).", "a stretch of the search for the lowest path, which is many r²SCAN relaxations and elastic bands, in our DFT code (109 atoms): 227 s on one H100.", "r²SCAN single points at the full cutoff, on the fine mesh with a search for lower electronic states, and on the coarse mesh, in our DFT code, 5 runs (109 atoms): 30 to 48 s each on one H100.", "single points in PBEsol, RPBE, optB86b-vdW, in our DFT code (109 atoms): 34 s on one H100."]}